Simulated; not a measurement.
{"material": "LiZn", "structure_type": "space group Fd-3m", "space_group": "Fd-3m (227)", "method": "Plane-wave PAW DFT, on a perfect, fully ordered crystal. r²SCAN, PBEsol and RPBE each relaxed it at 0 K within its space group, and searched its primitive cell for a lower electronic or magnetic state. Each keeps its own lattice. The main method is r²SCAN, whose lattice and moments any further method takes, with no such search. Spin–orbit coupling is left out unless it's named. The values are thermal means at 295 K over the interpolated bands' Fermi surface, of both spins. ρλ is the resistivity times the mean free path if every state has the same path, and at equal specularity and reflection a lower one usually means that walls and grain boundaries cost less. Its mean is that of the mean conductivity. The ballistic conductance is per area of the named plane. Sheets are counted in the double-zone scheme where the space group sticks bands together. A separate HSE06 run did search for a lower state, and the doubts give its result. These values have no lab check of their own.", "conventional_cell_by_method": {"r²SCAN": {"a_A": 6.0971}, "PBEsol": {"a_A": 6.0564}, "RPBE": {"a_A": 6.2665}}, "primitive_cell_in_r²SCAN": {"vectors_A": [[0.0, 3.0485, 3.0485], [3.0485, 0.0, 3.0485], [3.0485, 3.0485, 0.0]], "fractional_sites": [["Li", 0.75, 0.75, 0.75], ["Li", 0.5, 0.5, 0.5], ["Zn", 0.0, 0.0, 0.0], ["Zn", 0.25, 0.25, 0.25]]}, "by_method": {"r²SCAN": {"rho_lambda_1e-16_ohm_m2": 8.48, "ballistic_conductance_1e15_S_m2": {"(001)": 0.894, "(110)": 0.868, "(111)": 0.895, "mean over all planes": 0.885}, "area_of_both_spins_per_A2": 36.1, "mean_speed_1e5_m_s": 11.3, "states_per_eV_and_atom": 0.293}, "PBEsol": {"rho_lambda_1e-16_ohm_m2": 8.37, "ballistic_conductance_1e15_S_m2": {"(001)": 0.905, "(110)": 0.879, "(111)": 0.906, "mean over all planes": 0.896}, "area_of_both_spins_per_A2": 36.5, "mean_speed_1e5_m_s": 10.8, "states_per_eV_and_atom": 0.305}, "RPBE": {"rho_lambda_1e-16_ohm_m2": 9.01, "ballistic_conductance_1e15_S_m2": {"(001)": 0.84, "(110)": 0.817, "(111)": 0.844, "mean over all planes": 0.833}, "area_of_both_spins_per_A2": 33.9, "mean_speed_1e5_m_s": 10.4, "states_per_eV_and_atom": 0.327}, "r²SCAN with spin–orbit coupling": {"rho_lambda_1e-16_ohm_m2": 8.49, "ballistic_conductance_1e15_S_m2": {"(001)": 0.892, "(110)": 0.867, "(111)": 0.894, "mean over all planes": 0.884}, "area_of_both_spins_per_A2": 36.0, "mean_speed_1e5_m_s": 11.3, "states_per_eV_and_atom": 0.293}, "LAK": {"rho_lambda_1e-16_ohm_m2": 8.42, "ballistic_conductance_1e15_S_m2": {"(001)": 0.899, "(110)": 0.874, "(111)": 0.903, "mean over all planes": 0.891}, "area_of_both_spins_per_A2": 36.3, "mean_speed_1e5_m_s": 11.6, "states_per_eV_and_atom": 0.286}, "TASK": {"rho_lambda_1e-16_ohm_m2": 8.52, "ballistic_conductance_1e15_S_m2": {"(001)": 0.889, "(110)": 0.863, "(111)": 0.89, "mean over all planes": 0.88}, "area_of_both_spins_per_A2": 35.9, "mean_speed_1e5_m_s": 12.0, "states_per_eV_and_atom": 0.274}, "HSE06": {"rho_lambda_1e-16_ohm_m2": 8.42, "ballistic_conductance_1e15_S_m2": {"(001)": 0.898, "(110)": 0.873, "(111)": 0.902, "mean over all planes": 0.891}, "area_of_both_spins_per_A2": 36.3, "mean_speed_1e5_m_s": 12.4, "states_per_eV_and_atom": 0.268}}, "mean_rho_lambda": {"range_across_methods_as_percent_of_their_mean": 7.5, "over_copper's_in_the_same_functional": {"r²SCAN": 1.29, "PBEsol": 1.28, "RPBE": 1.3, "r²SCAN with spin–orbit coupling": 1.29, "LAK": 1.28, "TASK": 1.3, "HSE06": 1.28}}, "sheets_in_r²SCAN_at_0_K_with_at_least_1_percent_of_the_area": [{"copies": 1, "form": "open", "percent_of_the_area": 44.0, "mean_speed_1e5_m_s": 12.4}, {"copies": 1, "form": "open", "percent_of_the_area": 43.0, "mean_speed_1e5_m_s": 9.14}, {"copies": 1, "form": "closed, around holes", "percent_of_the_area": 13.0, "mean_speed_1e5_m_s": 14.7}], "percent_of_the_projected_states_within_0.1_eV_of_the_Fermi_level_in_r²SCAN": {"Li s": 23, "Li p": 18, "Zn s": 14, "Zn p": 44, "Zn d": 1}, "notes_on_the_results": {"doubts": ["In HSE06 the program warned of a possible lower state, with a gap or unpaired spins, though true metals can get that warning too. A search of the primitive cell found none."]}, "run_times": ["r²SCAN relaxation of the crystal, with a search for lower electronic states, in the DFT code (4 atoms): 20 s on 32 vCPUs (Intel Xeon).", "PBEsol relaxation of the crystal, with a search for lower electronic states, in the DFT code (4 atoms): 13 s on 32 vCPUs (Intel Xeon).", "RPBE relaxation of the crystal, with a search for lower electronic states, in the DFT code (4 atoms): 19 s on 32 vCPUs (AMD EPYC 9755).", "r²SCAN Fermi surface, in the DFT code (4 atoms): 8 s on 16 vCPUs (AMD EPYC).", "PBEsol Fermi surface, in the DFT code (4 atoms): 5 s on 16 vCPUs (AMD EPYC).", "RPBE Fermi surface, in the DFT code (4 atoms): 11 s on 16 vCPUs (Intel Xeon).", "r²SCAN with spin–orbit coupling Fermi surface, in the DFT code (4 atoms): 14 s on 16 vCPUs (Intel Xeon 6975P-C).", "LAK Fermi surface, in the DFT code (4 atoms): 6 s on 16 vCPUs (AMD EPYC).", "TASK Fermi surface, in the DFT code (4 atoms): 8 s on 16 vCPUs (Intel Xeon).", "HSE06 Fermi surface, in the DFT code (4 atoms): 9 s on 16 vCPUs (AMD EPYC).", "HSE06 Fermi surface after a search for lower electronic states, in the DFT code (4 atoms): 49 s on 16 vCPUs (Intel Xeon 6975P-C)."]}